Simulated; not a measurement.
{"formula": "KHfPS5", "space_group": "C2/m", "property": "band gap", "method": {"name": "HSE06, without phonons or spin–orbit coupling, but for the values that name the coupling", "program": "dft", "known_error": "In our tests on 150 semiconductors to which it gave 1 to 4 eV, HSE06 missed the measured gap by 0.3 eV on average, and was up to about 1 eV too narrow in ionic ones."}, "notes": ["HSE06's band edges were sought on its k-mesh, at points where the ground state's bands lie at or near their edges, and where its own levels pointed to a narrower gap. So a place that symmetry doesn't fix is usually taken from those bands, and is only rough.", "The change that spin–orbit coupling makes to the gap is from HSE06 made self-consistent with it.", "Coordinates of k are in the reciprocal axes of the conventional cell."], "values": {"band_gap_eV": 2.95, "gap_type": "indirect", "valence_top_at": "near k = (0, 0.4, 0.5)", "conduction_bottom_at": "zone-boundary point k = (1, 0, 0)", "least_direct_gap_eV": 3.11, "least_direct_gap_at": "zone-boundary point k = (1, 0, 0)", "band_gap_with_spin_orbit_eV": 2.96, "least_direct_gap_with_spin_orbit_eV": 3.12}, "structure": {"cell": {"a": 17.888, "b": 7.366, "c": 6.3, "beta": 98.43}, "sites": [["K", "4i", 0.2252, 0, 0.2259], ["Hf", "4g", 0, 0.2274, 0], ["P", "4i", 0.3642, 0, 0.7777], ["S", "4i", 0.0653, 0, 0.8207], ["S", "4i", 0.2522, 0, 0.7389], ["S", "4i", 0.4111, 0, 0.1039], ["S", "8j", 0.0904, 0.275, 0.3477]], "relaxed_in": "r²SCAN+rVV10", "starting_structure": "a guess, made by putting other elements into another crystal's structure, and relaxing or resizing it with learned potentials"}, "ground_state": {"method": "r²SCAN+rVV10", "program": "dft", "energy_above_hull_meV_per_atom": 0, "band_gap_eV": 2.32, "band_gap_with_spin_orbit_eV": 2.32, "magnetic_order": "none"}, "run_times": {"this_property": ["HSE06 single point with band energies, 2 runs (16 atoms): 9 s (9 k-points, bands at 3 k-points) and 19 s (30 k-points, bands at 6 k-points) on 16 vCPUs (AMD EPYC).", "HSE06+SOC single point with band energies (16 atoms, 9 k-points, bands at 3 k-points): 2.1 min on 16 vCPUs (Intel Xeon).", "Together these used 41 vCPU-minutes."]}}